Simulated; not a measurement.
{"material": "P6₃mc BeO(0001)A on R3m MoS₂(0001)", "family": "junctions of semiconductors and insulators", "design": {"substrate": "MoS2 R3m", "film": "BeO", "fit": 1}, "method": "One abrupt interface between two stoichiometric slabs in vacuum, at 0 K, with the film strained to the substrate. Indices are on the axes of each space group's standard setting. Each crystal was relaxed beforehand in r²SCAN+rVV10 in VASP. The learned potential PET-MAD ranked its faces and endings, and with D3 chose the arrangement, and but for magnetic metals and some other magnets set the film's thinning and inner displacements and each slab's far face, which DFT holds as they are. r²SCAN+rVV10 in our DFT code (PAW, 480 eV, dipole correction) relaxed up to 6 Å on each side of the interface, and the same atoms of each slab alone, for up to three pairs of endings. The values are those of the pair with the highest work of separation less the cost of its two cuts, which is the potential's less what the bare slabs gain in DFT. Band edges are those of the unstrained bulk crystals in HSE06, plus any spin–orbit shift from r²SCAN in VASP, lined up by the atoms' potentials in each slab's middle, and followed to the interface along any field there.", "check_against_measurements": {"summary": "The valence offsets were compared with published measurements on 103 pairs, whatever face was measured, and the conduction offsets on 40, many of them derived from measured gaps. They were 0.91 and 0.93 eV off (root mean square). Half of the valence offsets were within 0.38 eV, but 19 missed by over 1 eV, and the worst by 3.9 eV. Sorted afterwards, those with a face that is said to be made neutral by a partly filled plane, or with a warning of a field, did no better than predicting no change, and those with a gap of over 6 eV were about 1.2 eV off. The work and the dipole are unchecked. About a fifth of the library was added after this comparison: most of its magnets, ordered alloys and semimetals, every crystal of over 24 atoms, and those with Pr, Nd or a noble gas.", "properties": {"valence offset": {"bar": "missed, with a mean error in a change of 0.92 eV, against a bar of 0.35 and 1.76 for predicting no change", "least_change_taken_as_resolved": "0.95 eV"}, "conduction offset": {"bar": "missed, with a mean error in a change of 0.70 eV, against a bar of 0.35 and 1.42 for predicting no change", "least_change_taken_as_resolved": "0.95 eV"}}}, "known_limit": "Our DFT code often warns that a k-mesh, which is shifted off Γ, lacks the crystal's symmetry. For 107 bulk crystals with that warning, the HSE06 gaps were within 0.1 eV of VASP's. Its effect on the slabs is untested.", "warnings": ["Nothing tests how far the two crystals would react in time, or whether this interface could be grown. Other faces, endings or oxygen contents can give very different values."], "caution": "Some of these results are doubtful; see the notes after them.", "substrate": {"formula": "MoS2", "space_group": "R3m", "lattice_lengths_A": [3.178, 3.178, 18.608], "face": "(0001)", "cells_in_the_ending": 1, "outer_planes_before_relaxing": "S, Mo at 1.6 Å", "on_the_relaxed_bare_face": "each element's outermost atom lies at a depth of 0.0 Å for S and 1.6 Å for Mo", "hse06_gap_eV": 1.41, "r2scan_rvv10_gap_without_spin_orbit_coupling_eV": 1.02, "spin_orbit_coupling_included": true, "bare_ionisation_energy_eV": 5.74, "bare_electron_affinity_eV": 4.33}, "film": {"formula": "BeO", "space_group": "P6_3mc", "lattice_lengths_A": [2.689, 2.689, 4.366], "face": "(0001)A", "cells_in_the_ending": 4, "outer_planes_before_relaxing": "Be₃, O₄ at 0.5 Å, Be₄ at 2.2 Å, O₄ at 2.7 Å", "on_the_relaxed_bare_face": "each element's outermost atom lies at a depth of 0.0 Å for Be and 0.1 Å for O", "note": "The lattice lengths are the unstrained crystal's, and the bare levels the strained film's.", "hse06_gap_eV": 9.59, "r2scan_rvv10_gap_without_spin_orbit_coupling_eV": 8.51, "spin_orbit_coupling_included": false, "bare_ionisation_energy_eV": 7.68, "bare_electron_affinity_eV": -1.92}, "fit": "4 cells of BeO(0001)A on 3 of MoS₂(0001), with [2-1-10] along [10-10], in 26.2 Å² and 108 atoms; the film is strained by +2.4% and +2.4% in the plane and −0.7% along its normal", "values": {"valence_offset_eV": -1.87, "conduction_offset_eV": 6.32, "work_of_separation_J_per_m2": 0.38, "shortest_distance_across_A": 3.02, "interface_dipole_eV": 0.07, "alignment": "straddling (type I), with the lower conduction edge in MoS₂ and the higher valence edge in MoS₂"}, "standard_errors": {"valence_offset_eV": 0.25, "conduction_offset_eV": 0.25, "interface_dipole_eV": 0.25}, "definitions": {"valence_offset_eV": "The film's valence edge less the substrate's.", "conduction_offset_eV": "The film's conduction edge less the substrate's.", "work_of_separation_J_per_m2": "The energy to part the interface into two relaxed slabs, with the film still strained.", "shortest_distance_across_A": "The shortest distance between an atom of the substrate and one of the film.", "interface_dipole_eV": "How far joining raises the film's levels against the substrate's, from where a common vacuum level puts them.", "standard_errors": "Rough allowances for tied endings, a field in a slab, charge in r²SCAN's bands or a semimetal's gap on the k-mesh. They aren't statistical, and leave out the method's own error."}, "search": ["the learned potential PET-MAD, with D3's dispersion, relaxed 32 placings of 2 pairs of endings, and has a work of separation of 0.43 J/m² for this one", "MoS₂ ends, before relaxing and in one cell of its face, in S, Mo at 1.6 Å", "BeO(0001)A is made neutral by a partly filled outer plane, and ends, before relaxing and in 4 cells of its face, in Be₃, O₄ at 0.5 Å, Be₄ at 2.2 Å, O₄ at 2.7 Å"], "other_endings": ["in the same DFT with BeO ending in O, Be₄ at 1.7 Å, O₄ at 2.2 Å, which ranks 0.52 J/m² behind: valence offset −3.82 eV, conduction offset +4.37 eV, dipole +0.12 eV and work of separation 0.33 J/m², with a bare ionisation energy of 9.68 eV for BeO and O–S nearest across (its joined cell's furthest atom, of O, moved 1.69 Å; less sure, for a field in a slab, next to no gap in the joined cell, states deep in a bare slab's gap, a rearranged joined cell and a rearranged bare slab)"], "bonding": "shortest distance across 3.02 Å (Be–S, the film's atom first); contacts within 1.17 times their covalent radii and 0.7 Å of both atoms' shortest: none", "structure": {"cell_A": [[0.0, 5.504, 0.0], [-4.766, -2.752, 0.0], [0.0, 0.0, 56.0]], "symbols": "S Mo S S Mo S S Mo S S Mo S S Mo S S Mo S S Mo S S Mo S S Mo S S Mo S S Mo S S Mo S Be O O O O Be Be Be Be O O O O Be Be Be Be O O O O Be Be Be Be O O O O Be Be Be Be O O O O Be Be Be Be O O O O Be Be Be Be O O O O Be Be Be Be O O O O Be Be Be Be O O O O Be Be Be", "substrate_atoms": 36, "positions_from_the_learned_potential_A": [[-1.59, 0.93, 6.71], [-1.59, 2.76, 8.27], [-1.59, 0.93, 9.82], [-3.18, 0.0, 12.86], [-3.18, 1.83, 14.41], [-3.18, 0.0, 15.97], [-3.18, 1.83, 19.06], [-1.59, 0.92, 20.62], [-3.18, 1.83, 22.17], [-1.61, 0.92, 25.18], [-1.61, 2.75, 26.73], [-1.61, 0.92, 28.28], [-3.18, -1.83, 6.71], [-3.18, 0.01, 8.27], [-3.18, -1.82, 9.82], [-0.0, 0.0, 12.86], [-0.0, 1.83, 14.41], [-4.77, -2.75, 15.97], [-4.77, -0.92, 19.06], [-3.18, -1.83, 20.62], [-4.77, -0.92, 22.17], [-3.2, -1.84, 25.18], [-3.2, -0.0, 26.73], [-3.19, -1.83, 28.28], [-0.0, 3.68, 6.71], [-0.0, 0.01, 8.27], [-0.0, 3.68, 9.82], [-1.59, 2.75, 12.86], [-1.59, 4.59, 14.41], [-1.59, 2.75, 15.97], [-1.59, 4.59, 19.06], [-0.0, 3.67, 20.62], [-1.59, 4.59, 22.17], [-0.01, 3.67, 25.18], [-0.02, 0.0, 26.73], [-0.02, 3.67, 28.28], [-0.07, 1.87, 49.29], [-0.81, 0.59, 48.75], [-0.81, 3.15, 48.75], [-3.25, 1.87, 48.59], [-3.36, -0.89, 48.75], [-1.66, -0.88, 48.36], [-1.78, 1.87, 48.12], [-3.98, 0.59, 48.12], [-3.98, 3.14, 48.12], [-1.66, -0.88, 46.64], [-1.66, 1.87, 46.51], [-4.04, 0.49, 46.51], [-4.04, -2.26, 46.51], [-0.87, 0.49, 46.02], [-0.87, 3.25, 46.02], [-3.25, 1.87, 45.99], [-3.24, -0.89, 46.02], [-0.86, 0.49, 44.38], [-0.86, 3.24, 44.38], [-3.25, 1.86, 44.38], [-3.25, -0.89, 44.38], [-1.66, -0.89, 43.86], [-1.66, 1.86, 43.86], [-4.04, 0.49, 43.86], [-4.04, -2.26, 43.86], [-1.66, -0.88, 42.21], [-1.66, 1.87, 42.21], [-4.04, 0.49, 42.21], [-4.04, -2.26, 42.21], [-0.86, 0.49, 41.69], [-0.86, 3.24, 41.69], [-3.25, 1.87, 41.69], [-3.25, -0.88, 41.69], [-0.86, 0.49, 40.04], [-0.86, 3.24, 40.04], [-3.25, 1.86, 40.04], [-3.25, -0.89, 40.04], [-1.66, -0.89, 39.52], [-1.66, 1.86, 39.52], [-4.04, 0.49, 39.52], [-4.04, -2.26, 39.52], [-1.66, -0.88, 37.87], [-1.66, 1.87, 37.87], [-4.04, 0.49, 37.87], [-4.04, -2.26, 37.87], [-0.86, 0.49, 37.35], [-0.86, 3.24, 37.35], [-3.25, 1.87, 37.35], [-3.25, -0.88, 37.35], [-0.86, 0.49, 35.7], [-0.86, 3.24, 35.7], [-3.25, 1.86, 35.7], [-3.25, -0.89, 35.7], [-1.66, -0.89, 35.18], [-1.66, 1.86, 35.18], [-4.04, 0.49, 35.18], [-4.04, -2.26, 35.18], [-1.66, -0.89, 33.55], [-1.67, 1.86, 33.54], [-4.04, 0.5, 33.54], [-4.03, -2.28, 33.54], [-0.88, 0.45, 32.98], [-0.89, 3.27, 32.98], [-3.24, 1.86, 33.1], [-3.21, -0.88, 32.98], [-0.81, 0.55, 31.39], [-0.83, 3.16, 31.39], [-3.25, 1.86, 31.36], [-3.33, -0.88, 31.39], [-1.61, 1.85, 31.21], [-4.07, 0.45, 31.2], [-4.06, -2.22, 31.21]], "relaxed_positions_A": [[-1.59, 0.93, 6.71], [-1.59, 2.76, 8.27], [-1.59, 0.93, 9.82], [-3.18, 0.0, 12.86], [-3.18, 1.83, 14.41], [-3.18, 0.0, 15.97], [-3.18, 1.83, 19.06], [-1.59, 0.92, 20.62], [-3.18, 1.83, 22.17], [-1.6, 0.92, 25.2], [-1.6, 2.75, 26.75], [-1.61, 0.92, 28.3], [-3.18, -1.83, 6.71], [-3.18, 0.01, 8.27], [-3.18, -1.82, 9.82], [0.0, 0.0, 12.86], [0.0, 1.83, 14.41], [-4.77, -2.75, 15.97], [-4.77, -0.92, 19.06], [-3.18, -1.83, 20.62], [-4.77, -0.92, 22.17], [-3.19, -1.83, 25.2], [-3.19, -0.0, 26.75], [-3.19, -1.84, 28.3], [-0.0, 3.68, 6.71], [-0.0, 0.01, 8.27], [-0.0, 3.68, 9.82], [-1.59, 2.75, 12.86], [-1.59, 4.59, 14.41], [-1.59, 2.75, 15.97], [-1.59, 4.59, 19.06], [0.0, 3.67, 20.62], [-1.59, 4.59, 22.17], [-0.01, 3.67, 25.2], [-0.02, 0.0, 26.75], [-0.01, 3.67, 28.3], [-0.07, 1.86, 49.29], [-0.81, 0.58, 48.76], [-0.81, 3.15, 48.76], [-3.25, 1.86, 48.6], [-3.35, -0.89, 48.76], [-1.66, -0.89, 48.37], [-1.78, 1.86, 48.13], [-3.98, 0.59, 48.13], [-3.98, 3.14, 48.13], [-1.66, -0.89, 46.64], [-1.66, 1.86, 46.52], [-4.04, 0.49, 46.52], [-4.04, -2.26, 46.52], [-0.86, 0.48, 46.03], [-0.86, 3.24, 46.03], [-3.25, 1.86, 46.0], [-3.24, -0.89, 46.03], [-0.86, 0.48, 44.38], [-0.86, 3.24, 44.38], [-3.25, 1.86, 44.38], [-3.25, -0.89, 44.38], [-1.66, -0.89, 43.87], [-1.66, 1.86, 43.87], [-4.04, 0.49, 43.87], [-4.04, -2.27, 43.87], [-1.66, -0.89, 42.22], [-1.66, 1.86, 42.22], [-4.04, 0.49, 42.22], [-4.04, -2.26, 42.22], [-0.86, 0.49, 41.7], [-0.86, 3.24, 41.7], [-3.25, 1.86, 41.7], [-3.25, -0.89, 41.7], [-0.86, 0.48, 40.05], [-0.86, 3.24, 40.05], [-3.25, 1.86, 40.05], [-3.25, -0.89, 40.05], [-1.66, -0.89, 39.53], [-1.66, 1.86, 39.53], [-4.04, 0.49, 39.53], [-4.04, -2.27, 39.53], [-1.66, -0.89, 37.88], [-1.66, 1.86, 37.88], [-4.04, 0.49, 37.88], [-4.04, -2.26, 37.88], [-0.86, 0.49, 37.36], [-0.86, 3.24, 37.36], [-3.25, 1.86, 37.36], [-3.25, -0.89, 37.36], [-0.86, 0.48, 35.71], [-0.86, 3.24, 35.71], [-3.25, 1.86, 35.71], [-3.25, -0.89, 35.71], [-1.66, -0.89, 35.19], [-1.66, 1.86, 35.19], [-4.04, 0.49, 35.19], [-4.04, -2.27, 35.19], [-1.66, -0.89, 33.56], [-1.67, 1.86, 33.56], [-4.04, 0.5, 33.56], [-4.03, -2.28, 33.56], [-0.88, 0.45, 32.99], [-0.89, 3.27, 32.99], [-3.25, 1.86, 33.09], [-3.21, -0.88, 32.99], [-0.81, 0.55, 31.4], [-0.83, 3.16, 31.4], [-3.24, 1.86, 31.36], [-3.33, -0.88, 31.4], [-1.61, 1.85, 31.21], [-4.08, 0.45, 31.2], [-4.05, -2.22, 31.21]], "largest_force_eV_per_A": 0.047}, "notes_on_the_results": {"warnings": ["The slab of BeO carries a field, by which its levels are put 1.68 eV higher at the interface than in its middle. The values are less sure for that.", "Alone, the slab of BeO has states deep in its gap, as a face that isn't fully reconstructed does. Its bare levels, the dipole and the work may therefore be far from a real surface's, and so may the line-up where the crystals hardly bond."]}, "run_times": ["structure search with the learned potential PET-MAD and D3 (108 atoms): 296 s on 16 vCPUs (AMD EPYC).", "r²SCAN+rVV10 potentials and edges of a bulk crystal in our DFT code, 2 runs (3 to 4 atoms): 3 to 9 s each on 16 vCPUs (AMD EPYC).", "HSE06 band edges of a bulk crystal in our DFT code, 2 runs (3 to 4 atoms): 4 to 17 s each on 16 vCPUs (AMD EPYC).", "r²SCAN+rVV10 relaxation of a slab in our DFT code, 5 runs (36 to 108 atoms): 22 to 527 s each on 16 vCPUs (AMD EPYC).", "r²SCAN+rVV10 single point of a slab in our DFT code, 5 runs (36 to 108 atoms): 36 to 149 s each on 16 vCPUs (AMD EPYC)."]}